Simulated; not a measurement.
{"material": "Pnma BaCl₂(001) on F-43m InSb(111)A", "family": "junctions of semiconductors and insulators", "design": {"substrate": "InSb", "film": "BaCl2", "fit": 1}, "method": "One abrupt interface between two stoichiometric slabs in vacuum, at 0 K, with the film strained to the substrate. Indices are on the axes of each space group's standard setting. Each crystal was relaxed beforehand in r²SCAN+rVV10 in VASP. The learned potential PET-MAD ranked its faces and endings, and with D3 chose the arrangement, and but for magnetic metals and some other magnets set the film's thinning and inner displacements and each slab's far face, which DFT holds as they are. r²SCAN+rVV10 in our DFT code (PAW, 480 eV, dipole correction) relaxed up to 6 Å on each side of the interface, and the same atoms of each slab alone, for up to three pairs of endings. The values are those of the pair with the highest work of separation less the cost of its two cuts, which is the potential's. Band edges are those of the unstrained bulk crystals in HSE06, plus any spin–orbit shift, lined up by the atoms' potentials in each slab's middle, and followed to the interface along any field there. The spin–orbit shifts of InSb are HSE06's own, on that build. They're how far the whole zone's edges move, against the mean potential, when the coupling is turned on. The spin–orbit shifts of BaCl₂ are from r²SCAN in VASP. A bare slab's levels follow its field only until a band edge reaches the Fermi level, but the dipole follows it all the way, as the joined cell's levels do.", "check_against_measurements": {"summary": "The valence offsets were compared with published measurements on 103 pairs, whatever face was measured, and the conduction offsets on 40, many of them derived from measured gaps. They were 0.91 and 0.93 eV off (root mean square). Half of the valence offsets were within 0.38 eV, but 19 missed by over 1 eV, and the worst by 3.9 eV. Sorted afterwards, those with a face that is said to be made neutral by a partly filled plane, or with a warning of a field, did no better than predicting no change, and those with a gap of over 6 eV were about 1.2 eV off. The work and the dipole are unchecked. About a fifth of the library was added after this comparison: most of its magnets, ordered alloys and semimetals, every crystal of over 24 atoms, and those with Pr, Nd or a noble gas.", "properties": {"valence offset": {"bar": "missed, with a mean error in a change of 0.92 eV, against a bar of 0.35 and 1.76 for predicting no change", "least_change_taken_as_resolved": "0.95 eV"}, "conduction offset": {"bar": "missed, with a mean error in a change of 0.70 eV, against a bar of 0.35 and 1.42 for predicting no change", "least_change_taken_as_resolved": "0.95 eV"}}}, "known_limit": "Our DFT code often warns that a k-mesh, which is shifted off Γ, lacks the crystal's symmetry. For 107 bulk crystals with that warning, the HSE06 gaps were within 0.1 eV of VASP's. Its effect on the slabs is untested.", "warnings": ["Nothing tests how far the two crystals would react in time, or whether this interface could be grown. Other faces, endings or oxygen contents can give very different values."], "caution": "Some of these results are doubtful; see the notes after them.", "substrate": {"formula": "InSb", "space_group": "F-43m", "lattice_lengths_A": [6.528, 6.528, 6.528], "face": "(111)A", "cells_in_the_ending": 4, "outer_planes_before_relaxing": "In₃, Sb₄ at 0.9 Å", "on_the_relaxed_bare_face": "each element's outermost atom lies at a depth of 0.0 Å for In and 0.0 Å for Sb", "hse06_gap_eV": 0.06, "r2scan_rvv10_gap_without_spin_orbit_coupling_eV": 0.09, "spin_orbit_coupling_included": true, "bare_ionisation_energy_eV": null, "bare_electron_affinity_eV": null}, "film": {"formula": "BaCl2", "space_group": "Pnma", "lattice_lengths_A": [7.823, 4.708, 9.422], "face": "(001)", "cells_in_the_ending": 1, "outer_planes_before_relaxing": "Cl, Ba at 0.5 Å, Cl at 1.0 Å, Cl at 2.3 Å", "on_the_relaxed_bare_face": "each element's outermost atom lies at a depth of 0.0 Å for Cl and 0.7 Å for Ba", "note": "The lattice lengths are the unstrained crystal's, and the bare levels the strained film's.", "hse06_gap_eV": 6.25, "r2scan_rvv10_gap_without_spin_orbit_coupling_eV": 5.46, "spin_orbit_coupling_included": true, "bare_ionisation_energy_eV": 7.28, "bare_electron_affinity_eV": 1.03}, "fit": "2 cells of BaCl₂(001) on 4 of InSb(111)A, with [1-10] along [10-1], in 73.8 Å² and 96 atoms; the film is strained by +2.2% and −1.9% in the plane and +0.1% along its normal", "values": {"valence_offset_eV": -3.53, "conduction_offset_eV": 2.66, "work_of_separation_J_per_m2": 0.54, "shortest_distance_across_A": 2.76, "interface_dipole_eV": -0.53, "alignment": "straddling (type I), with the lower conduction edge in InSb and the higher valence edge in InSb"}, "standard_errors": {}, "definitions": {"valence_offset_eV": "The film's valence edge less the substrate's.", "conduction_offset_eV": "The film's conduction edge less the substrate's.", "work_of_separation_J_per_m2": "The energy to part the interface into two relaxed slabs, with the film still strained.", "shortest_distance_across_A": "The shortest distance between an atom of the substrate and one of the film.", "interface_dipole_eV": "How far joining raises the film's levels against the substrate's, from where a common vacuum level puts them."}, "search": ["the learned potential PET-MAD, with D3's dispersion, relaxed 32 placings of 2 pairs of endings, and has a work of separation of 0.56 J/m² for this one", "InSb(111)A is made neutral by a partly filled outer plane, and ends, before relaxing and in 4 cells of its face, in In₃, Sb₄ at 0.9 Å", "BaCl₂ ends, before relaxing and in one cell of its face, in Cl, Ba at 0.5 Å, Cl at 1.0 Å, Cl at 2.3 Å"], "other_endings": ["in the same DFT with InSb ending in Sb, In₄ at 2.8 Å, which ranks 0.32 J/m² behind: valence offset −3.65 eV, conduction offset +2.54 eV, dipole −1.06 eV and work of separation 0.31 J/m², with a bare ionisation energy of 4.65 eV for InSb and Cl–In nearest across (its joined cell's furthest atom, of Sb, moved 3.44 Å; less sure, for a rearranged joined cell and a rearranged bare slab)"], "bonding": "shortest distance across 2.76 Å (Cl–In, the film's atom first); contacts within 1.17 times their covalent radii and 0.7 Å of both atoms' shortest: Cl–In 4.1 per nm² at 2.76–2.83 Å, Ba–Sb 8.1 per nm² at 3.77–4.03 Å", "structure": {"cell_A": [[9.231, 0.0, 0.0], [-4.616, 7.995, 0.0], [0.0, 0.0, 56.0]], "symbols": "In Sb Sb Sb Sb In In In In Sb Sb Sb Sb In In In In Sb Sb Sb Sb In In In In Sb Sb Sb Sb In In In In Sb Sb Sb Sb In In In In Sb Sb Sb Sb In In In Cl Ba Cl Cl Ba Cl Cl Ba Cl Cl Ba Cl Cl Ba Cl Cl Ba Cl Cl Ba Cl Cl Ba Cl Cl Ba Cl Cl Ba Cl Cl Ba Cl Cl Ba Cl Cl Ba Cl Cl Ba Cl Cl Ba Cl Cl Ba Cl", "substrate_atoms": 48, "positions_from_the_learned_potential_A": [[9.19, 0.01, 7.33], [4.62, 7.98, 10.27], [-2.29, 3.99, 9.87], [0.0, 7.96, 9.87], [2.29, 4.0, 9.87], [2.42, 1.38, 10.93], [-0.0, 5.32, 10.91], [6.81, 1.38, 10.93], [4.62, 5.19, 10.93], [2.31, 1.33, 13.78], [0.0, 5.33, 13.78], [6.92, 1.33, 13.78], [4.62, 5.33, 13.78], [4.62, 2.66, 14.72], [2.31, 6.66, 14.72], [0.0, 2.66, 14.72], [-2.31, 6.66, 14.72], [4.62, 2.66, 17.55], [2.31, 6.66, 17.55], [0.0, 2.66, 17.55], [-2.31, 6.66, 17.55], [-2.31, 4.0, 18.49], [-4.62, 7.99, 18.49], [2.31, 4.0, 18.49], [0.0, 7.99, 18.49], [-2.31, 4.0, 21.32], [-4.62, 7.99, 21.32], [2.31, 4.0, 21.32], [0.0, 7.99, 21.32], [-0.0, 5.33, 22.26], [2.31, 1.33, 22.26], [4.62, 5.33, 22.26], [6.92, 1.33, 22.26], [0.02, 5.36, 25.09], [2.34, 1.37, 25.05], [4.59, 5.33, 25.07], [6.9, 1.33, 25.07], [2.33, 6.69, 26.14], [4.63, 2.69, 26.09], [-2.33, 6.69, 25.94], [0.0, 2.66, 25.94], [2.43, 6.75, 29.0], [4.63, 2.69, 28.97], [-2.78, 6.88, 28.7], [-0.07, 2.19, 28.71], [-2.02, 4.19, 28.87], [-0.2, 7.79, 29.28], [2.02, 3.96, 29.28], [4.08, 2.37, 48.67], [-0.98, 7.44, 48.01], [5.55, 5.88, 47.96], [-0.67, 4.95, 46.36], [5.9, 3.41, 46.08], [5.12, 0.31, 45.45], [-2.95, 6.31, 43.97], [0.15, 5.44, 43.49], [5.16, 3.0, 43.02], [-0.23, 7.87, 41.7], [4.78, 5.44, 41.23], [-1.34, 4.56, 40.76], [4.43, 2.56, 39.24], [-0.99, 7.44, 38.77], [5.54, 5.87, 38.31], [-0.61, 5.0, 36.98], [5.92, 3.44, 36.51], [5.1, 0.3, 35.99], [-2.95, 6.28, 34.58], [0.14, 5.43, 34.06], [5.12, 2.97, 33.54], [-0.23, 7.86, 32.0], [4.8, 5.52, 31.84], [-1.55, 4.45, 31.59], [1.77, 6.36, 48.67], [1.33, 3.45, 48.01], [7.86, 1.89, 47.96], [1.63, 0.96, 46.36], [3.59, 7.41, 46.08], [2.81, 4.3, 45.45], [-0.64, 2.31, 43.97], [2.46, 1.44, 43.49], [2.85, 7.0, 43.02], [2.08, 3.87, 41.7], [7.09, 1.44, 41.23], [0.96, 0.57, 40.76], [2.12, 6.56, 39.24], [1.32, 3.44, 38.77], [7.84, 1.88, 38.31], [1.7, 1.0, 36.98], [3.61, 7.44, 36.51], [2.79, 4.29, 35.99], [-0.67, 2.33, 34.58], [2.48, 1.46, 34.07], [2.77, 6.95, 33.61], [2.06, 3.9, 32.0], [7.16, 1.42, 31.83], [0.8, 0.48, 31.76]], "relaxed_positions_A": [[9.19, 0.01, 7.33], [4.62, 7.98, 10.27], [-2.29, 3.99, 9.87], [0.0, 7.96, 9.87], [2.29, 4.0, 9.87], [2.42, 1.38, 10.93], [-0.0, 5.32, 10.91], [6.81, 1.38, 10.93], [4.62, 5.19, 10.93], [2.31, 1.33, 13.78], [0.0, 5.33, 13.78], [6.92, 1.33, 13.78], [4.62, 5.33, 13.78], [4.62, 2.66, 14.72], [2.31, 6.66, 14.72], [0.0, 2.66, 14.72], [-2.31, 6.66, 14.72], [4.62, 2.66, 17.55], [2.31, 6.66, 17.55], [0.0, 2.66, 17.55], [-2.31, 6.66, 17.55], [-2.31, 4.0, 18.49], [-4.62, 7.99, 18.49], [2.31, 4.0, 18.49], [0.0, 7.99, 18.49], [-2.31, 4.0, 21.32], [-4.62, 7.99, 21.32], [2.31, 4.0, 21.32], [0.0, 7.99, 21.32], [0.0, 5.33, 22.26], [2.31, 1.33, 22.26], [4.62, 5.33, 22.26], [6.92, 1.33, 22.26], [0.03, 5.36, 25.1], [2.35, 1.37, 25.06], [4.58, 5.34, 25.08], [6.9, 1.33, 25.08], [2.33, 6.69, 26.15], [4.63, 2.69, 26.09], [-2.33, 6.69, 25.95], [0.01, 2.66, 25.94], [2.41, 6.72, 29.02], [4.63, 2.68, 28.99], [-2.82, 6.9, 28.73], [-0.07, 2.18, 28.72], [-2.02, 4.2, 28.85], [-0.21, 7.78, 29.29], [2.02, 3.94, 29.29], [4.09, 2.37, 48.66], [-0.96, 7.45, 48.0], [5.57, 5.89, 47.95], [-0.66, 4.96, 46.35], [5.91, 3.42, 46.07], [5.13, 0.31, 45.44], [-2.94, 6.32, 43.96], [0.16, 5.44, 43.48], [5.18, 3.01, 43.01], [-0.22, 7.88, 41.69], [4.8, 5.45, 41.22], [-1.33, 4.57, 40.75], [4.44, 2.57, 39.23], [-0.97, 7.45, 38.76], [5.55, 5.88, 38.3], [-0.6, 5.01, 36.97], [5.93, 3.44, 36.5], [5.12, 0.32, 36.02], [-2.95, 6.28, 34.61], [0.15, 5.44, 34.05], [5.12, 2.98, 33.55], [-0.24, 7.85, 32.05], [4.8, 5.52, 31.84], [-1.54, 4.46, 31.62], [1.78, 6.37, 48.66], [1.34, 3.45, 48.0], [7.87, 1.89, 47.95], [1.65, 0.96, 46.35], [3.6, 7.42, 46.07], [2.82, 4.31, 45.44], [-0.63, 2.32, 43.96], [2.47, 1.44, 43.48], [2.87, 7.01, 43.01], [2.09, 3.88, 41.69], [7.11, 1.45, 41.22], [0.98, 0.57, 40.75], [2.13, 6.57, 39.23], [1.34, 3.45, 38.76], [7.86, 1.88, 38.3], [1.71, 1.01, 36.97], [3.62, 7.44, 36.5], [2.82, 4.31, 36.02], [-0.67, 2.33, 34.61], [2.49, 1.46, 34.06], [2.77, 6.95, 33.61], [2.04, 3.89, 32.05], [7.16, 1.43, 31.83], [0.8, 0.48, 31.8]], "largest_force_eV_per_A": 0.07}, "notes_on_the_results": {"warnings": ["The slab of InSb carries a field, by which its levels are put 0.30 eV lower at the interface than in its middle. The values are less sure for that.", "Alone, the slab of InSb has states deep in its gap, as a face that isn't fully reconstructed does. Its bare levels, the dipole and the work may therefore be far from a real surface's, and so may the line-up where the crystals hardly bond.", "Spin–orbit coupling may close or invert InSb's gap, so its edges may be out by a few tenths of an eV.", "The joined cell has next to no gap in r²SCAN, so the offsets depend on how the states there are filled.", "The comparison with measurements had no search of the whole zone, and took every spin–orbit shift from r²SCAN, so it doesn't test how the edges of InSb are found here."], "why_null": "Values of bare_ionisation_energy_eV and bare_electron_affinity_eV that aren't known to be sound are left out."}, "run_times": ["structure search with the learned potential PET-MAD and D3 (96 atoms): 238 s on 16 vCPUs (AMD EPYC).", "r²SCAN+rVV10 potentials and edges of a bulk crystal in our DFT code, 2 runs (2 to 12 atoms): 4 to 5 s each on 16 vCPUs (AMD EPYC).", "HSE06 band edges of a bulk crystal in our DFT code, 2 runs (2 to 12 atoms): 6 to 7 s each on 16 vCPUs (AMD EPYC).", "r²SCAN+rVV10 relaxation of a slab in our DFT code, 5 runs (48 to 96 atoms): 21 to 1,171 s each on 16 vCPUs (AMD EPYC, Intel Xeon).", "r²SCAN+rVV10 single point of a slab in our DFT code, 5 runs (48 to 96 atoms): 20 to 469 s each on 16 vCPUs (AMD EPYC, Intel Xeon).", "HSE06 band edges of InSb, at listed points and over the zone, in our DFT code (2 atoms): 8 s on 16 vCPUs (AMD EPYC).", "HSE06 band edges of InSb over the zone, without and with spin–orbit coupling, each started from r²SCAN, in our DFT code (2 atoms): 74 s on 16 vCPUs (Intel Xeon).", "HSE06 band edges of BaCl₂, at listed points and over the zone, in our DFT code (12 atoms): 19 s on 16 vCPUs (AMD EPYC)."]}